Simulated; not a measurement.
{"formula": "ZrV(PO4)3", "space_group": "R3c", "property": "Bader charges", "method": {"name": "r²SCAN, with Bader's analysis of the density", "program": "our DFT code", "known_error": "In our tests on over 100 crystals, our DFT code's and VASP's mean charges of an element differed by 0.01 e in the median, and by about 0.3 e at most, in perchlorates, where our DFT code's match a calculation with all the electrons."}, "notes": ["Sites are numbered by element in the order of the structure's list, and are given only where an element's atoms differ by 0.05 e or more.", "A Bader charge is not an oxidation state: in a salt it's usually smaller, and in an alloy it also counts how the atoms share the space.", "Our own script averages the atoms' charges, and gives any maximum of the density on a bond between two like atoms of a non-metal or metalloid to those atoms.", "The remaining notes are on the crystal's structure and ground state.", "The gap in r²SCAN is typically 20 to 30% too narrow, by our tests."], "structure": {"cell": {"a": 8.657, "c": 21.88}, "sites": [["Zr", "6a", 0, 0, -0.0036], ["V", "6a", 0, 0, 0.2205], ["P", "18b", 0.0695, 0.3764, 0.2784], ["O", "18b", 0.0079, 0.1894, 0.5547], ["O", "18b", 0.0621, 0.194, 0.2679], ["O", "18b", 0.1245, 0.4539, 0.6204], ["O", "18b", 0.1888, 0.4645, 0.3345]], "relaxed_in": "r²SCAN", "starting_structure": "a guess, made by putting other elements into a known structure and scaling its cell"}, "values": {"mean_charges_e": {"Zr": 2.84, "V": 2.48, "P": 3.92, "O": -1.42}, "charges_of_unlike_sites_e": {"O1": -1.5, "O2": -1.29, "O3": -1.49, "O4": -1.41}, "mean_basin_volumes_Å3": {"Zr": 10.0, "V": 6.3, "P": 2.8, "O": 16.3}}, "ground_state": {"method": "r²SCAN", "program": "our DFT code", "energy_above_hull_meV_per_atom": 52, "magnetic_order": "none"}, "notes_on_the_results": {"notes": ["The basins leave out 7% of the cell, where the density is under 0.001 electrons per bohr³."]}, "run_times": {"this_property": ["Our DFT code, r²SCAN single point with Bader charges (34 atoms, 108 k-points): 22 s on 16 vCPUs (AMD EPYC)."]}}